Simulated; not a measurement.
{"formula": "AgSbP2S6", "space_group": "P-1", "property": "lattice thermal conductivity", "of": {"temperature_K": 300}, "method": {"name": "the phonons' Boltzmann equation with three-phonon, four-phonon and isotope scattering, and wave-like tunnelling between branches, on forces from r²SCAN+rVV10", "program": "The DFT code, phono3py 4.13 and FourPhonon 1.3, with our own scripts for the force constants", "known_error": "Our test against measurement left out runs that failed such a check."}, "notes": ["The crystal is taken as perfectly ordered, and any mixing of its elements on one kind of site, as in a solid solution, would usually lower the conductivity, and greatly if their masses differ widely.", "Wavevectors q are in the reciprocal axes of the conventional cell.", "The values leave out spin–orbit coupling.", "The remaining notes are on the crystal's structure and ground state.", "r²SCAN+rVV10 puts Cu's and Ag's filled d levels too high, so such a compound's gap is typically 0.6 to 1.1 eV too narrow, and can close."], "caution": "Some of these results are doubtful; see the notes after them.", "values": {"conductivity_W_per_m_K": null}, "structure": {"cell": {"a": 6.353, "b": 7.313, "c": 9.625, "alpha": 93.44, "beta": 90.62, "gamma": 95.38}, "sites": [["Ag", "2i", 0.0497, 0.4973, 0.3201], ["Sb", "2i", 0.4748, 0.1577, 0.2186], ["P", "2i", 0.0539, 0.894, 0.9242], ["P", "2i", 0.4506, 0.3808, 0.5639], ["S", "2i", 0.123, 0.0082, 0.7468], ["S", "2i", 0.1875, 0.3162, 0.0815], ["S", "2i", 0.2102, 0.2375, 0.4538], ["S", "2i", 0.3107, 0.8006, 0.019], ["S", "2i", 0.3073, 0.765, 0.403], ["S", "2i", 0.3363, 0.5091, 0.7459]], "relaxed_in": "r²SCAN+rVV10", "starting_structure": "a guess, made by putting other elements into another crystal's structure, and relaxing or resizing it with learned potentials"}, "ground_state": {"method": "r²SCAN+rVV10", "program": "dft", "energy_above_hull_meV_per_atom": 0, "magnetic_order": "none"}, "notes_on_the_results": {"notes": ["The conductivity isn't settled, since much of the heat would pass by tunnelling between modes, which this method overestimates in a crystal of weakly bound layers, chains or molecules.", "The solution itself came to 0.52 W/(m K), as a mean over directions. That and the figures below may be far off, and count as no values. The force constants were fitted to the forces in 142 randomly displaced supercells, with Born charges found by perturbation theory with r²SCAN.", "By direction, the solution came to 0.69 W/(m K) along a, 0.33 along b and 0.51 along c, and its principal values are 0.23, 0.62 and 0.70. The lowest lies 30° from b. The lowest isn't settled, since much of it is tunnelling between modes, which this method overestimates across weakly bound layers or chains.", "The heat capacity is 1.62 MJ/(m³ K). In displacements as large as classical thermal motion's, the cubic forces are 17% of the harmonic ones. The strongest bonds set that figure, which says little of a loosely held atom. Over all the modes, most of which carry little heat, the phonons' widths are on average 7.6% of their frequencies. Four-phonon collisions make 29% of the scattering of those that carry the heat.", "Half of the heat is carried by phonons below 36 cm⁻¹, and nine tenths below 148, in a spectrum that reaches 626 and whose widest gap runs from 559 to 611. Half is carried by free paths of over 4.5 nm, in modes that hold 0.86% of the heat capacity. Half is carried by phonons that are faster than 1.6 km/s, and half by those that live longer than 2.8 ps. These medians follow whichever modes still carry the heat, so more scattering can raise them.", "By frequency, in steps of 25 cm⁻¹ from zero, the shares of the heat are 35, 29, 13, 7, 4, 3, 1, 2, 1 and 1%, with 4% above 250. By branch, counted from the lowest at each wavevector, the first 6 carry 26, 9, 11, 8, 9 and 6%, and the other 54 together 31%.", "These are the 8 modes with the largest shares of the heat on this mesh of 315 wavevectors, each with its number of equivalent wavevectors, its frequency, speed and lifetime, and their joint share: branch 1 at q = (0, 1/7, −1/5), ×2, 11 cm⁻¹, 2.0 km/s, 49 ps, 6.6%; branch 1 at q = (1/9, 0, 0), ×2, 7 cm⁻¹, 1.6 km/s, 59 ps, 4.9%; branch 1 at q = (0, 1/7, 0), ×2, 12 cm⁻¹, 2.1 km/s, 28 ps, 4.7%; branch 1 at q = (0, 0, 1/5), ×2, 15 cm⁻¹, 2.0 km/s, 28 ps, 4.7%; branch 2 at q = (1/9, 0, 0), ×2, 15 cm⁻¹, 2.4 km/s, 14 ps, 2.6%; branch 5 at q = (1/9, −1/7, 1/5), ×2, 35 cm⁻¹, 3.8 km/s, 4.1 ps, 1.7%; branch 2 at q = (0, 1/7, 0), ×2, 15 cm⁻¹, 2.1 km/s, 9.0 ps, 1.4%; branch 1 at q = (1/9, 0, −1/5), ×2, 18 cm⁻¹, 1.8 km/s, 12 ps, 1.3%. The modes nearest Γ also stand for the longer waves that the mesh misses, so their shares, and those of the lowest frequencies, depend on the mesh. The four-phonon rates are sampled at random, so the lifetime and share of a mode that is scattered mostly that way can be far off.", "It would be 37% higher without four-phonon scattering, the same with one isotope of each element, and the same by relaxation times, which treat every collision as resisting the flow. Tunnelling between modes gives 42% of it, or 0.21 W/(m K), which is left out of the shares of the heat above. Our own correction for the longest sound waves, which phono3py's mesh samples poorly, gives 8% of the conductivity. In grains of 100 nm, whose walls scatter every phonon, it is 0.47 W/(m K), or 90% as much. That includes 0.22 W/(m K) of tunnelling, which was calculated again with the walls' scattering added to the modes' widths. Of the heat in those grains, tunnelling aside, half is carried below 39 cm⁻¹ and nine tenths below 177, and the lowest three branches carry 38%. Tunnelling isn't calculated again for the mean values without four-phonon scattering and with one isotope of each element, but is held at 0.21 W/(m K).", "By the fitted force constants, the lowest optical mode at Γ is 23 cm⁻¹, with 92% of its kinetic energy on Ag; and the lowest mode of the waves that double the cell, at q = (0, 1/2, 1/2), is 17 cm⁻¹, moving the atoms mostly along a, with 37% of its kinetic energy on S, 29% on Sb, 22% on Ag and 12% on P. Under 40 cm⁻¹ the fit can be off by tens of cm⁻¹, and can hide a weak instability. A mode can be low because its atoms are heavy, so these shares needn't show which atom is held most loosely.", "At 300 K its phonons are strongly damped. Heat then also shifts their frequencies, which is left out, and can change the value by a third or more.", "A separate calculation of its harmonic spectrum, by frozen waves, found no imaginary mode at its own wavevectors."]}, "run_times": {"this_property": ["Drawing of randomly displaced supercells: 3 s on 4 vCPUs (Intel Xeon).", "r²SCAN+rVV10 single point, 146 runs: from 9 s (60 atoms, 6 k-points) to 91 s (100 atoms, 12 k-points) on 16 vCPUs (Intel Xeon), summing to 63 min.", "r²SCAN DFPT permittivity and Born charges with their ground state (20 atoms, 36 k-points, further k-points of its own for the field's response): 2.0 min on 16 vCPUs (Intel Xeon).", "phono3py and FourPhonon, phonon Boltzmann transport with three-phonon scattering and randomly sampled four-phonon processes, after a fit of force constants to given forces (20 atoms, 315 three-phonon q-points): 14 min on 16 vCPUs (Intel Xeon).", "Together these used 21 vCPU-hours."]}}